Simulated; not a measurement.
{"formula": "LiCm2IrO6", "space_group": "P2_1/c", "property": "Bader charges", "method": {"name": "r²SCAN, with Bader's analysis of the density", "program": "our DFT code", "known_error": "In our tests on over 100 crystals, our DFT code's and VASP's mean charges of an element differed by 0.01 e in the median, and by about 0.3 e at most, in perchlorates, where our DFT code's match a calculation with all the electrons."}, "notes": ["A Bader charge is not an oxidation state: in a salt it's usually smaller, and in an alloy it also counts how the atoms share the space.", "Our own script averages the atoms' charges, and gives any maximum of the density on a bond between two like atoms of a non-metal or metalloid to those atoms.", "Electrons between the atoms, as in an electride, count as an atom's unless the density has a maximum there.", "The values leave out spin–orbit coupling.", "The remaining notes are on the crystal's structure and ground state.", "Nearly all the compounds of Cm from which the hull is built are copies of like elements' compounds, so a missing competing phase is likelier than usual.", "The ground state's two gaps alone don't show whether spin–orbit coupling has inverted the bands.", "Without a U, r²SCAN can turn an insulating oxide or halide with moments into a metal.", "The magnetic orders were compared without spin–orbit coupling, which is strong on Ir, and can change which is lowest.", "r²SCAN can give a metal moments that are too large, or that the real one lacks, and can choose the wrong order."], "structure": {"cell": {"a": 5.351, "b": 5.762, "c": 9.275, "beta": 123.91}, "sites": [["Li", "2a", 0, 0, 0], ["Cm", "4e", 0.2278, 0.076, 0.7459], ["Ir", "2d", 0.5, 0, 0.5], ["O", "4e", 0.1451, 0.1852, 0.4508], ["O", "4e", 0.2749, 0.7117, 0.4465], ["O", "4e", 0.3537, 0.0331, 0.2509]], "relaxed_in": "r²SCAN", "starting_structure": "a guess, made by putting other elements into another crystal's structure, with its cell estimated from like compounds, by learned potentials and a fit to DFT's volumes"}, "values": {"mean_charges_e": {"Li": 0.9, "Cm": 2.16, "Ir": 1.9, "O": -1.19}, "mean_basin_volumes_Å3": {"Li": 2.9, "Cm": 16.1, "Ir": 11.0, "O": 12.1}}, "ground_state": {"method": "r²SCAN", "program": "our DFT code", "energy_above_hull_meV_per_atom": 0, "magnetic_order": "ferrimagnetic"}, "run_times": {"this_property": ["Our DFT code, r²SCAN single point with Bader charges (20 atoms, 420 k-points, spin-polarised): 82 s on 16 vCPUs (Intel Xeon)."]}}